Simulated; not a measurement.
{"property": "how strain changes a point defect's energies", "host": "crystalline InGaZnO4 with Ga and Zn ordered", "formula": "InGaZnO4", "defect": "an interstitial Ga", "symbol": "Ga_i", "method": "Plane-wave PAW DFT, in a supercell of 168 sites with one k-point away from Γ, Gaussian smearing of 0.01 eV and no symmetry, at 0 K and without vibrations, dispersion or spin–orbit coupling. Each charge starts from its own lowest site, structure and spin, which a search of many sites, rebonded shapes and random moves had found in r²SCAN and HSE06, without strain. HSE06 relaxed the atoms to 0.005 eV/Å without strain, and to 0.01 at each strain of the series. DD-r²SCAN and r²SCAN each moved the atoms again, without strain. Each method has its own lattice and elastic constants, and its cutoff's middle is 510 eV in HSE06, 570 eV in DD-r²SCAN and 570 eV in r²SCAN. DD-r²SCAN is a dielectric-dependent global hybrid on r²SCAN, whose 24.7% of exact exchange is the inverse of r²SCAN's optical permittivity. Each relaxed cell was searched for lower electronic states. A strained one starts from the unstrained structure and magnetic order, so another form may come lower under strain. Dipoles come from the stress less the perfect supercell's, averaged over the defect's own symmetry. Charged formation energies have Kumagai and Oba's correction, with r²SCAN's static permittivity and its slope in the strain. Their dipoles take the band edge's own slope, in place of the program's estimated offset.", "known_error": "Against measurements, and as a share of their mean size, HSE06 missed the volumes of 12 dopants in Si, Ge, GaAs and diamond by 20% on average, the pressure shifts of 16 levels in Si, Ge, GaAs and InP by 19%, and the traceless dipoles of 6 defects in Si and diamond by 26%, with every clear sign right. Most of those levels' shifts are largely the band's own. No other host was checked, and so no oxide or nitride.", "definitions": "Strain and stress are positive in tension. The conventional cell's a lies along x and its b in the plane of x and y, and tensors are listed as xx, yy, zz, yz, xz and xy. The elastic dipole is minus the formation energy's slope in the strain, with the atoms' chemical potentials fixed. The relaxation volume is that energy's slope in the pressure, where 1 Å³ is 6.24 meV/GPa. It's the crystal's change of volume at a fixed number of sites. An atom's listed neighbours are only its nearest, and may leave out bonds that are over about a tenth longer. A charged defect's values depend on where its electrons go, and have the Fermi level tied to the valence band's top unless they name the conduction band. Where a strain splits either edge, dipoles and slopes take its mean, while the series takes the highest valence state and the lowest conduction one. Under biaxial strain the crystal is a film on the named plane with a free face, and under uniaxial stress a bar along the named direction with free sides, both by linear elasticity. The values hold only for the printed form and its copies under the host's symmetry. Any form on an unlike site or along an unlike bond wasn't strained, though it can lie close in energy and have slopes of the other sign.", "notes": ["At the charge +3: The search met a lower arrangement of the same atoms, as another defect or with the host rebuilt, so this one is only metastable.", "At the charge +1: The search met a lower arrangement of the same atoms, as another defect or with the host rebuilt, so this one is only metastable.", "In HSE06 a first series tipped the charge +3 into a form that is 0.41 eV lower even without strain, and all its values are for that form."], "host_crystal": {"space_group": "P2/m", "a_b_c_Å": {"HSE06": [5.751, 3.292, 8.862], "DD-r²SCAN": [5.718, 3.272, 8.774], "r²SCAN": [5.758, 3.296, 8.828]}, "β_in_HSE06_degrees": 103.1, "volume_per_atom_Å3": {"HSE06": 11.67, "DD-r²SCAN": 11.42, "r²SCAN": 11.65}, "bulk_modulus_GPa": {"HSE06": 171, "DD-r²SCAN": 189, "r²SCAN": 176}, "elastic_constants_in_HSE06_GPa": {"C11": 278, "C12": 146, "C13": 133, "C15": 8, "C22": 283, "C23": 132, "C25": -10, "C33": 206, "C35": 2, "C44": 73, "C46": -11, "C55": 71, "C66": 66}, "band_gap_eV": {"HSE06": 3.03, "DD-r²SCAN": 4.2, "r²SCAN": 1.79}, "gap_under_pressure_meV_per_GPa": {"HSE06": 23.1, "DD-r²SCAN": 23.0, "r²SCAN": 19.7}, "dipole_to_add_per_unit_charge_for_the_conduction_band_in_HSE06_eV": [6.1, 8.3, 1.0, 0.0, 0.0, 0.0]}, "states": [{"charge": 3, "net_spin_μB": 0, "structure_in_HSE06": {"point_group_within_0.1_Å": "1", "in_words": "One Ga has 5 O at 1.84 to 2.09 Å, and lies 0.20 Å from a site of Zn, which in the perfect crystal has 5 neighbours at a mean 2.06 Å. One In lies between the sites, with 4 O at 2.03 to 2.08 Å and 1 Zn at 2.48 Å. One Zn lies between the sites, with 4 O at 1.92 to 1.96 Å and 1 In at 2.48 Å. A site of In, which in the perfect crystal has 6 neighbours at a mean 2.19 Å, is empty, with 6 O at 2.13 to 2.40 Å from its middle.", "nearest_atoms_Å": ["Ga 0.72 -1.32 2.32", "In -0.18 0.47 -1.96", "Zn -0.30 0.43 0.51", "O -0.28 -2.85 2.46", "O 2.59 -1.25 2.43", "O 0.71 2.03 0.17", "O -0.30 0.31 2.45", "O -2.22 0.42 0.36", "O 0.72 -1.23 0.33", "O -1.28 2.18 -1.96", "O -1.23 -1.28 -1.91", "O 1.85 0.41 -2.04", "O 0.59 -1.24 4.41", "O -0.11 0.43 -4.04"]}, "Bader_charges_and_volumes_in_HSE06": "Ga +1.99 e and 7.9 Å³; In +1.83 e and 12.2 Å³; Zn +1.23 e and 9.2 Å³; the perfect host's Ga +1.99 e and 8.0 Å³; the perfect host's In +1.98 e and 11.6 Å³; the perfect host's O -1.33 e and 13.1 Å³; the perfect host's Zn +1.35 e and 9.8 Å³", "elastic_dipole_eV": {"HSE06": [14.9, 7.3, 38.8, -0.8, 0.2, -0.4], "DD-r²SCAN": [15.8, 7.7, 40.8, -1.0, -0.3, -0.6], "r²SCAN": [16.4, 9.4, 40.7, -0.8, -0.9, -0.4]}, "relaxation_volume_Å3": {"HSE06": 24.0, "DD-r²SCAN": 22.2, "r²SCAN": 23.8}, "relaxation_volume_with_the_Fermi_level_at_the_conduction_band_Å3": {"HSE06": 35.0, "DD-r²SCAN": 33.2, "r²SCAN": 33.3}, "slopes_of_the_formation_energy": {"meV_per_%_of_biaxial_strain": {"(0 0 1)": {"HSE06": 278, "DD-r²SCAN": 268, "r²SCAN": 244}}, "meV_per_%_of_strain_under_uniaxial_stress": {"[1 0 0]": {"HSE06": 47, "DD-r²SCAN": 34, "r²SCAN": 34}}}}, {"charge": 1, "net_spin_μB": 0, "structure_in_HSE06": {"point_group_within_0.1_Å": "m", "in_words": "One In lies between the sites, with 4 O at 2.09 to 2.17 Å and 1 Ga at 2.39 Å. One Ga lies between the sites, with 4 O at 1.91 to 1.99 Å and 1 In at 2.39 Å. A site of In, which in the perfect crystal has 6 neighbours at a mean 2.19 Å, is empty, with 6 O at 2.31 to 2.53 Å from its middle. The host's other largest moves are O by 0.36 Å, O by 0.33 Å and O by 0.33 Å.", "nearest_atoms_Å": ["In 0.01 0.00 -1.18", "Ga 0.00 0.00 1.21", "O 0.07 0.00 3.12", "O -1.98 0.00 1.17", "O 1.00 1.71 1.27", "O 1.00 -1.72 1.27", "O -0.10 0.00 -3.26", "O 2.17 0.00 -1.27", "O -1.11 1.85 -1.36", "O -1.11 -1.85 -1.37"]}, "Bader_charges_and_volumes_in_HSE06": "In +1.30 e and 14.6 Å³; Ga +1.49 e and 9.7 Å³", "elastic_dipole_eV": {"HSE06": [19.1, 17.4, 36.2, 0.0, 0.6, 0.0], "DD-r²SCAN": [19.6, 18.0, 39.0, 0.0, 0.5, 0.0], "r²SCAN": [19.8, 18.5, 37.6, 0.0, 0.5, 0.0]}, "relaxation_volume_Å3": {"HSE06": 25.9, "DD-r²SCAN": 24.4, "r²SCAN": 25.4}, "relaxation_volume_with_the_Fermi_level_at_the_conduction_band_Å3": {"HSE06": 29.6, "DD-r²SCAN": 28.1, "r²SCAN": 28.6}, "slopes_of_the_formation_energy": {"meV_per_%_of_biaxial_strain": {"(0 0 1)": {"HSE06": 101, "DD-r²SCAN": 103, "r²SCAN": 81}}, "meV_per_%_of_strain_under_uniaxial_stress": {"[1 0 0]": {"HSE06": 26, "DD-r²SCAN": 25, "r²SCAN": 20}}}}], "levels": [{"transition": "(+3/+1)", "notes": ["In r²SCAN it lies outside the gap."], "above_the_valence_band_eV": {"DD-r²SCAN": 3.48, "r²SCAN": 1.86}, "growth_of_its_distance_from_the_valence_band_meV_per_GPa": {"HSE06": 6, "DD-r²SCAN": 7, "r²SCAN": 5}, "growth_of_its_distance_from_the_conduction_band_meV_per_GPa": {"HSE06": 17, "DD-r²SCAN": 16, "r²SCAN": 15}}], "agreement_of_the_methods": "Each of the defect's volumes and slopes has 3 methods. Of the 10 that aren't close to zero, they agree on every sign, and their range is a median 13% of the largest size. They agree on the order of the charges' volumes.", "series_in_HSE06": {"hydrostatic_pressure": {"volume_change_%": [-1.5, 0.0, 1.5], "pressure_GPa": [2.68, 0.0, -2.45], "band_gap_eV": [3.092, 3.032, 2.974], "charge_+3": {"change_in_formation_energy_meV": [390, 0, -373], "the_same_at_the_conduction_band_meV": [568, 0, -548], "mean_distance_from_Ga_to_its_4_nearest_O_Å": [1.903, 1.91, 1.916]}, "charge_+1": {"change_in_formation_energy_meV": [423, 0, -402], "the_same_at_the_conduction_band_meV": [483, 0, -460], "mean_distance_from_Ga_to_its_4_nearest_O_Å": [1.96, 1.965, 1.97]}, "(+3/+1)_above_the_valence_band_eV": [2.817, 2.786]}, "biaxial_strain_on_(0 0 1)": {"strain_%": [-2.0, -1.0, 0.0, 1.0, 2.0], "stress_GPa": [-5.47, -2.64, 0.0, 2.47, 4.77], "volume_change_per_unit_strain": 0.71, "band_gap_eV": [3.303, 3.166, 3.032, 2.904, 2.783], "rise_of_the_valence_top_beyond_its_mean_slope_meV": [0, 0, 0, -1, -5], "charge_+3": {"change_in_formation_energy_meV": [-564, -281, 0, 273, 529], "the_same_at_the_conduction_band_meV": [248, 120, 0, -113, -219], "mean_distance_from_Ga_to_its_4_nearest_O_Å": [1.895, 1.903, 1.91, 1.916, 1.923]}, "charge_+1": {"change_in_formation_energy_meV": [-199, -97, 0, 91, 172], "the_same_at_the_conduction_band_meV": [72, 37, 0, -37, -78], "mean_distance_from_Ga_to_its_4_nearest_O_Å": [1.953, 1.959, 1.965, 1.972, 1.978]}}, "uniaxial_stress_along_[1 0 0]": {"strain_%": [-1.0, 0.0, 1.0], "stress_GPa": [-1.73, 0.0, 1.7], "volume_change_per_unit_strain": 0.24, "band_gap_eV": [3.063, 3.032, 3.002], "charge_+3": {"change_in_formation_energy_meV": [-50, 0, 43], "the_same_at_the_conduction_band_meV": [41, 0, -49], "mean_distance_from_Ga_to_its_4_nearest_O_Å": [1.907, 1.91, 1.913]}, "charge_+1": {"change_in_formation_energy_meV": [-28, 0, 20], "the_same_at_the_conduction_band_meV": [3, 0, -10], "mean_distance_from_Ga_to_its_4_nearest_O_Å": [1.963, 1.965, 1.968]}}}, "run_times": ["HSE06 relaxation and search for lower states of the perfect supercell, in the DFT code (168 atoms): 39 s on one H100.", "HSE06 relaxation and search for lower states, in the DFT code, 2 runs (169 atoms): 34 to 35 s each on one H100.", "HSE06 relaxations and searches for lower states under strain of the perfect supercell, in the DFT code, 3 runs (168 atoms): 62 to 110 s each on one H200.", "HSE06 relaxations and searches for lower states under strain, in the DFT code, 2 runs (169 atoms): 217 to 230 s each on one H200.", "HSE06 relaxation and search for lower states, in the DFT code (169 atoms): 30 s on one H200.", "HSE06 relaxations and searches for lower states under strain, in the DFT code (169 atoms): 205 s on one H100.", "DD-r²SCAN relaxation and search for lower states of the perfect supercell, in the DFT code (168 atoms): 48 s on one H200.", "DD-r²SCAN relaxation and search for lower states, in the DFT code, 2 runs (169 atoms): 43 to 50 s each on one H100.", "r²SCAN relaxation and search for lower states of the perfect supercell, in the DFT code (168 atoms): 88 s on 16 vCPUs (AMD EPYC).", "r²SCAN relaxation and search for lower states, in the DFT code, 2 runs (169 atoms): 122 to 136 s each on 16 vCPUs (AMD EPYC)."]}